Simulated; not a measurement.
{"formula": "CaPd4B", "space_group": "Pnma", "property": "plasma frequency and Fermi velocity", "method": {"name": "r²SCAN", "program": "The DFT code and BoltzTraP2 26.3.1", "known_error": "In our tests on 28 metals, its plasma frequencies missed the measured ones by 13% in the median and were mostly too high, most of all in the magnets Fe and FeSn, at 1.7 and 2.6 times the measured."}, "notes": ["BoltzTraP2 interpolated the bands from 648 irreducible k-points. The sums over the Fermi surface are at 300 K, without spin–orbit coupling. The plasma frequency is Drude's, unscreened. All electrons are taken to have one mean free path λ, which isn't calculated. Correlations that make electrons heavier are left out."], "caution": "The crystal's structure or ground state is in some doubt; see the notes after the results.", "structure": {"cell": {"a": 6.044, "b": 5.432, "c": 11.729}, "sites": [["Ca", "4c", 0.1913, 0.25, 0.1592], ["Pd", "4c", 0.1214, 0.25, 0.7341], ["Pd", "4c", 0.4429, 0.25, 0.5561], ["Pd", "8d", 0.1613, 0.5003, 0.4113], ["B", "4c", 0.1025, 0.25, 0.553]], "relaxed_in": "r²SCAN", "starting_structure": "a guess, made by putting other elements into another crystal's structure, and relaxing or resizing it with learned potentials"}, "values": {"plasma_frequency_eV": 3.43, "rms_fermi_velocity_1e5_m_per_s": 5.03, "resistivity_times_mean_free_path_1e-16_ohm_m2": 22.5, "lowest_plasma_frequency_eV": 2.91, "highest_plasma_frequency_eV": 4.1, "resistivity_times_mean_free_path_along_best_axis_1e-16_ohm_m2": 16.4, "resistivity_times_mean_free_path_along_worst_axis_1e-16_ohm_m2": 31.0}, "ground_state": {"method": "r²SCAN", "program": "dft", "energy_above_hull_meV_per_atom": 31, "magnetic_order": "none"}, "notes_on_the_results": {"notes": ["The plasma frequency is 4.10 eV along a, 3.17 along b and 2.91 along c, with a root mean square of 3.43. On their own k-mesh, these sums have 0.29 states per eV and atom at the Fermi level.", "The resistivity times λ is 16.4 × 10⁻¹⁶ Ω m² along a, 24.6 along b and 31.0 along c, with a harmonic mean of 22.5.", "The remaining notes are on the crystal's structure and ground state.", "Learned potentials relaxed some other structures of this formula and put them higher, and DFT didn't calculate them, so one may still be lower."]}, "run_times": {"this_property": ["r²SCAN single point with band energies, 8 runs (24 atoms, 120 k-points): from 22 s (bands at 48 k-points) to 3.1 min (bands at 320 k-points) on 16 vCPUs (Intel Xeon), summing to 14 min.", "BoltzTraP2, band interpolation and Boltzmann transport, 4 runs (24 atoms, 6 bands): from 2 s (48 irreducible k-points) to 3 s (648 irreducible k-points) on 4 vCPUs (AMD EPYC), summing to 9 s.", "Together these used 3.9 vCPU-hours."]}}